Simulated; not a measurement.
{"reaction": "TiCl4 + SiH2Cl2 → Ti(SiHCl2)Cl3 + HCl", "what": "Silylation in the gas: the SiHCl2 of SiH2Cl2 takes the place of Cl on Ti, and that leaves with its H.", "about": "One reaction of two uncharged molecules in the gas. The first is a precursor for atomic layer or chemical vapour deposition, a fragment of one or the product of its earlier exchanges, and the other a co-reactant, etchant, by-product or radical that it may meet. Such reactions run where doses overlap, and are only analogues of those on a surface. The reaction was listed by rule, so the same pair may react faster in another way, and its molecules may never have been made. Each is taken as a monomer, though some, such as BH3 and many of Al's, dimerise. Formulas show which atoms are joined, and no multiple bonds.", "method": {"program": "PySCF 2.15.1, in Gaussian basis sets with density fitting. Elements beyond Kr have scalar-relativistic core potentials, and lighter ones no relativity.", "search": "The learned potential OrbMol-v2 searched each molecule's shapes, conformers and spins. It sought the path from random guesses with the bonds half made, and by drawing the free molecules together, and followed each saddle down on both sides. Isomers of one complex are taken to interconvert freely.", "structures": "The lowest few forms of each molecule and the lowest path's saddles were relaxed in ωB97X-D3(BJ), in def2-TZVP with def2-SVP on C and H. So were that path's intermediates, and the reactants' complex and the deepest one where the potential binds them by over 34 kJ/mol, in one whole spin. That functional also gave the harmonic vibrations (by finite differences), the dipoles, the Mayer bond orders and the Hirshfeld charges, whose free atoms are spherical, spin-restricted Hartree–Fock ones.", "energies": "Single points on those structures in def2-TZVPD, with no counterpoise correction. ωB97M-V is the main method, and each molecule has the spin that is lowest in it. Open shells are unrestricted, and so is a singlet saddle, pair's complex or molecule with a partly filled d shell, where ωB97X-D3(BJ) finds that lower. Those states were tested for stability only in that functional, from which the others start. The d⁰ molecules of Cr, Ru and Os were tested too, unless a doubt says otherwise, but are taken as open shells only where all four functionals prefer that by 8 kJ/mol or more, since exact exchange favours it. Other singlet molecules are restricted and untested. r²SCAN has no exact exchange, and usually puts barriers too low. Spin–orbit coupling is left out, but for the levels of free O, OH and halogen atoms, which are from separate first-order PBE0 runs in our DFT code.", "CCSD(T)": "On restricted Hartree–Fock orbitals with a frozen core, in def2-TZVPP, plus MP2's change on going to def2-QZVPP. It isn't extrapolated to a complete basis. Transition metals' outer s and p shells, and the d shells of Ga to Br and In to I, are correlated in these valence bases with no counterpoise correction, which overbinds their saddles and complexes (by up to 26 kJ/mol, or 39%, in a few tests in MP2).", "thermal_terms": "Ideal gases at 1 bar, of rigid rotors with unscaled harmonic vibrations, each in one conformer. The entropy of modes under about 100 cm⁻¹ is damped by Grimme's formula. All the methods share these terms.", "rates": "Transition-state theory from the free reactants over each saddle, with Eckart's tunnelling. That is in series with their meeting, as hard spheres 5 Å across, and with the products' parting, by detailed balance with such a meeting (or for a single product, with its falling apart at kT/h). They're forward rates, in the limit of high pressure, with any complex in a steady state. An error of 10 kJ/mol changes one eightfold at 300 °C. The shared entropies' error can be tenfold too, and isn't in the spread."}, "known_errors": ["Against measurements on small molecules, ωB97M-V missed three of our five marks. Its reaction enthalpies are off by 7 kJ/mol on average (8%) in 27 cases with no transition metal, which passed, and by 20 (24%) in 14 with one, which missed. Its 16 rates of abstraction are off threefold on average, which passed. Its 12 other rates are off twentyfold, and their changes between like cases by 106%, which missed. The worst are its only two of transition metals: Ti(NMe2)4 with NH3 is ten million times too slow, for no known reason, and Fe(CO)4 with H2, which changes spin, 20,000 times too fast. Its 20 activation energies are off by 7 kJ/mol (42%), which missed. In that order CCSD(T), which lacks that Ti case, is off by 6%, 16%, elevenfold, eightfold and 21%. Four more cases have no calculated rate. Nearly all the rates are of silanes and germanes, and none is of Mo, W, Ru, Rh or Ir, nor of an exchange between centres, a silylation, an addition to an oxo or a transfer of O.", "In 47 random cases with a rate, most of them small, a separate search from other random starts gave one over ten times higher in 1 (2%), by 300,000 times, and over ten times lower in 2.", "DFT refines only the potential's lowest saddle for a stage, unless that fails. "], "molecules": {"TiCl4": {"spin": "singlet", "reacting_bonds": ["Ti–Cl 2.16 Å, order 1.20"], "dipole_D": 0.0, "symmetry_number": 12}, "SiH2Cl2": {"spin": "singlet", "reacting_bonds": ["H–Si 1.47 Å, order 0.94"], "dipole_D": 1.23, "symmetry_number": 2}, "Ti(SiHCl2)Cl3": {"spin": "singlet", "reacting_bonds": ["Ti–Si 2.50 Å, order 0.93"], "dipole_D": 1.23, "symmetry_number": 1}, "HCl": {"spin": "singlet", "reacting_bonds": ["H–Cl 1.28 Å, order 0.99"], "dipole_D": 1.26, "symmetry_number": 1}}, "reaction_enthalpy_at_298_K_kJ_mol": {"ωB97M-V": 147.7, "PW6B95-D3(BJ)": 152.8, "PBE0-D3(BJ)": 150.1, "r²SCAN-D4": 171.1, "CCSD(T)": 157.5, "range": "23.4 kJ/mol, 15% of their mean size", "signs": "agree"}, "of_which_zero_point_kJ_mol": -6.8, "reaction_entropy_at_298_K_J_mol_K": 1.4, "ωB97M-V_reaction_free_energy_at_1_bar_kJ_mol": {"100 °C": 148.3, "200 °C": 149.8, "300 °C": 151.4, "400 °C": 153.1}, "paths": [{"whole_spin": "singlet", "tries": 192, "path": "The lowest found. A lower one may exist.", "stages": [{"saddle_between": "the reactants' complex and the products' complex, by descents in DFT", "imaginary_mode_cm-1": "478i", "enthalpy_over_the_free_reactants_at_298_K_kJ_mol": {"ωB97M-V": 195.5, "PW6B95-D3(BJ)": 184.0, "PBE0-D3(BJ)": 171.3, "r²SCAN-D4": 182.5, "CCSD(T)": 199.2, "range": "27.9 kJ/mol, 15% of their mean size", "signs": "agree"}, "of_which_zero_point_kJ_mol": -5.1, "entropy_at_298_K_J_mol_K": -151.5, "parting": ["Ti–Cl 2.48 Å, order 0.61", "H–Si 1.98 Å, order 0.14"], "forming": ["Ti–Si 2.67 Å, order 0.72", "H–Cl 1.42 Å, order 0.58"], "other_bonds_between_the_two": ["Ti–H 2.01 Å, order 0.15", "Cl–Si 2.87 Å, order 0.13"], "charge_on_the_first_reactants_atoms_e": -0.03, "structure_Å": "Ti 0.00 0.00 0.00; Cl 0.79 -0.74 -1.88; Cl -0.37 2.13 0.21; Cl -2.34 -0.40 -0.72; Cl 1.72 -0.29 1.34; Cl -2.35 -2.96 1.75; Si -0.68 -1.75 1.91; H 0.41 -2.66 2.25; H -1.65 -1.11 0.30; Cl -1.07 -0.40 3.40"}]}], "rates": {"°C": [100, 200, 300, 400], "log10_rate_constant_cm3_per_molecule_and_s": {"ωB97M-V": [-41.7, -35.9, -32.0, -29.3], "PW6B95-D3(BJ)": [-40.1, -34.6, -31.0, -28.4], "PBE0-D3(BJ)": [-38.3, -33.2, -29.8, -27.4], "r²SCAN-D4": [-39.9, -34.4, -30.8, -28.3], "CCSD(T)": [-42.3, -36.3, -32.4, -29.6], "range": [4.0, 3.1, 2.6, 2.2]}, "ωB97M-V_log10_chance_per_collision": [-32.2, -26.4, -22.5, -19.9], "ωB97M-V_limited_at_300_°C_by": "a saddle", "ωB97M-V_tunnelling_factor_at_the_highest_saddle": [1.2, 1.1, 1.1, 1.0]}, "run_times": ["search over shapes, conformers and spins, with the learned potential OrbMol-v2, 4 runs (2 to 8 atoms): 10 to 27 s each on 4 vCPUs (AMD EPYC, Intel Xeon).", "ωB97X-D3(BJ) relaxations and vibrations, and single points in four functionals, in PySCF, 2 runs (5 to 8 atoms): 186 to 386 s each on 8 vCPUs (AMD EPYC).", "ωB97X-D3(BJ) relaxations and vibrations, and single points in four functionals, in PySCF, 2 runs (2 to 5 atoms): 8 to 66 s each on 4 vCPUs (AMD EPYC).", "search for a reaction's path, with the learned potential OrbMol-v2, 2 runs (10 atoms): 128 to 401 s each on 16 vCPUs (AMD EPYC, Intel Xeon).", "ωB97X-D3(BJ) saddle search and vibrations, and single points in four functionals, in PySCF (10 atoms): 1,592 s on 16 vCPUs (AMD EPYC).", "CCSD(T) in a triple-zeta basis, and MP2 in that and a quadruple-zeta one, in PySCF, 2 runs (8 to 10 atoms): 1,381 to 4,047 s each on 16 vCPUs (Intel Xeon).", "CCSD(T) in a triple-zeta basis, and MP2 in that and a quadruple-zeta one, in PySCF (5 atoms): 423 s on 8 vCPUs (AMD EPYC).", "CCSD(T) in a triple-zeta basis, and MP2 in that and a quadruple-zeta one, in PySCF, 2 runs (2 to 5 atoms): 4 to 63 s each on 4 vCPUs (AMD EPYC)."]}